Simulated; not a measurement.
{"series": "Thermal ALD on Pt(111) with Si2H6", "what_changes": "the metal's precursor", "about": "These values are gathered from the members' own records, and the series may have further members that aren't given here. A pair of members is compared in the methods that have both. The methods disagree on it if two put it in opposite orders, each by more than any stated margin, and it's otherwise too close to tell if one is within that margin. Signs are counted likewise. A percentage is null where the mean size is within the margin. Agreement between methods doesn't show that they're right.", "quantities": [{"quantity": "the width of the film's window of self-limited growth up to 400 °C, in K (25 for each temperature in it)", "methods_and_checks": ["Our own mean-field simulations of thermal ALD on one face of the film, every 25 °C from 50 to 650 °C, with rate constants from plane-wave DFT: rev-vdW-DF2's structures and vibrations, and each functional's single points. Doses are 10 Pa of the precursor for 2 s and 100 Pa of each co-reactant for 10 s. optB88-vdW is close kin to rev-vdW-DF2, and RPBE has no dispersion, which can give a molecule a false barrier to landing. The model has only the film's own surface and buries free carbon only where a quantity says so, so it can miss the decomposition that ends a real window. It assumes that by-products never return, so that an uphill cycle can run, that a dose of Si or B limits itself, and that just one layer of a compound film can react in a cycle, and mixes freely. It also assumes that H and a co-reactant's own species don't crowd the precursor's, though in DFT's layers they do. Many windows rest on that, so a note gives rev-vdW-DF2's value with shared crowding where it differs. Each cycle has its own list of steps, whose choice can change a carbon-bearing precursor's growth hundreds of times, and decide whether there is any. A full layer can jam, since a step's products need their whole size in it, which can give a false lack of growth. Growth can be very sensitive to those sizes: making one residue 7% smaller cut one cycle's a hundredfold, and giving fragments that differ only in H their own sizes, in place of one, moved some onsets by over 200 K, in several functionals alike. Growth counts as the film's where it's near its composition, the precursor doesn't go on depositing with its residues, and no one foreign solid stays favoured, with over one atom a nm² of its foreign elements on the face, through all the doses (in unlimited growth, the precursor's) of the last cycle, or of most of the last ones where they swing. One usually is after some dose, so a real film may be impure. Growth doesn't count as self-limited where a longer dose of the precursor, or of a co-reactant with Al or Zn, was found to raise the deposit steeply, to several layers. All four functionals put every checked deposition from a halide, a carbonyl or RuO4 too far uphill, by about half of its enthalpy's mean size, so a lack of growth, or etching, may be false even where they agree. This model missed our pass mark against published processes (70% of each outcome right, and temperatures within 50 K, better than guessing their median and 75% in order). So did an earlier version, whose cases guided its changes. It ran at its own doses, on flat faces, and is fitted to no case, but wasn't built blind to any. Growth counted, self-limited or not, at any temperature that the paper tried, unless one foreign solid stayed favoured. The figures are rev-vdW-DF2's. Its new cases are too few for a pass. Of 6 processes that grew the metal, it grew it in 3, but all of those are just old cases with one more dose. In 6 that grew an oxide or a nitride, it grew no metal, but nothing else either. For 7 precursors, its temperatures of decomposition were a mean 219 K from the published ones (42% of the absolute temperature; +162 K with its sign), or 120 K (23%; +40 K) if their carbon can become graphite, against 85 K for guessing their median. Many of the published ones are only upper bounds, and one is disputed. On the old cases, which are no test of the changes, it grew the metal in 19 of the 24 that did (RPBE in 4, and rev-vdW-DF2 in 2 if every adsorbate crowds every other), and wrongly in 3 of the 11 that didn't. It was off by 78 K (16%; +58 K) in 18 lowest reported temperatures of growth, against 47 K for guessing, and by 267 K (50%; +255 K) in 8 of decomposition, or 126 K (24%; +37 K) with graphite, against 86 K. Temperatures outside 50 to 650 °C count as those ends, and without graphite 9 of the 15 precursors didn't decompose below 650 °C. Most of the processes that grew the metal burn the ligands of Ru, Rh or Ir, and none confirms the model's growth from a chloride, or of a silicide or an aluminide. The model also missed our pass mark on published processes for Co, Cu, Ni, Pt, W and four nitrides, with no silicide or aluminide among them. They were listed beforehand, but the model was then changed after runs on closely related cycles, and a few weren't calculated. In rev-vdW-DF2 it grew the metal in 13 of 15 that did (7 if every adsorbate crowds every other, and 4 in RPBE), though two of those were only a Cu precursor's own decomposition. The count stayed at 13 until more of nitrogen's steps were added, which made it 14, but that came after these results had been seen, so the gain is no test. It grew the metal in just 2 of 12 more that had been set aside as poorer tests. It grew a conducting nitride in 2 of 10 that did, and only from 450 °C. Of 28 that gave an oxide, another nitride or nothing, it wrongly grew the conductor in 11 (4 with that crowding), and nothing in 14. With O₂ or O₃ as the only co-reactant, all 12 processes of Co, Cu, Ni and W really gave oxides, but it gave the metal in 7. It was off by a mean 122 K (23% of the absolute temperature; +89 K with its sign) in 11 lowest reported temperatures of growth, most of all on the nitrides, against 79 K for guessing their median. In 11 temperatures of decomposition, many only bounds and none on Cu or Ni, it was off by 264 K (51%; +264 K), or 135 K (26%; +84 K) with graphite, against 66 K. Those figures count as 650 °C the 2 that didn't grow below that, and the 7 that didn't decompose (1 with graphite)."], "members": [{"member": "Pt(acac)2", "note": "The precursor's carbon has no sink in the model's main runs, so any that stays shuts the face, and limits the growth by assumption. A lack of deposition by the precursor alone, or a window's upper end, is therefore no sign that it's stable. In the other limit, if its carbon can also become graphite with no barrier, which may be too easy, the precursor alone first goes on depositing at 175 °C in rev-vdW-DF2. Only bare C atoms and chains become graphite, so any other fragments can jam the face, and delay that by over 100 K. Near or below the simulated amounts of Si*, DFT's layers rebuild the face or react, so their saturation is unsure, and a real face may go on reacting.", "rev-vdW-DF2": 0.0, "r²SCAN+rVV10": 0.0, "optB88-vdW": 0.0, "RPBE": 0.0}, {"member": "PtF6", "note": "With shared crowding, 0 K. At 325 °C rev-vdW-DF2 favours solid PtSi after Si2H6, by 1.28 eV an atom. The model keeps such atoms on top, for another dose to remove, so a real film may be less pure, or that solid. PtF4 or PtF5 leaves as fast as its vapour pressure in the model allows at 50 to 100 °C in rev-vdW-DF2; 175 and 225 to 250 °C in r²SCAN+rVV10; 125 to 175 °C in optB88-vdW. That rate is an upper bound, and the pressure can be several powers of ten off, so any etching, onset or end of growth there is unsure. Up to 400 °C the film is etched as PtF4 in only some functionals (150 and 200 to 400 °C in RPBE), so that may be their error. At 150 °C that gas's vapour pressure is about 1e-1 Pa in rev-vdW-DF2, 1e-7 Pa in r²SCAN+rVV10, 1e-4 Pa in optB88-vdW and 1e12 Pa in RPBE. Near or below the simulated amounts of SiF* and Si*, DFT's layers rebuild the face or react, so their saturation is unsure, and a real face may go on reacting.", "rev-vdW-DF2": 200.0, "r²SCAN+rVV10": 200.0, "optB88-vdW": 275.0, "RPBE": 0.0}], "agreement": {"margin": 25.0, "all methods but RPBE": {"on_each_member's_sign": {"agree": 1, "disagree": 0, "too_close_to_tell": 1}, "on_each_pair's_order": {"agree": 1, "disagree": 0}}, "all methods": {"on_each_member's_sign": {"agree": 0, "disagree": 0, "too_close_to_tell": 2}, "on_each_pair's_order": {"agree": 0, "disagree": 0, "too_close_to_tell": 1}}, "r²SCAN+rVV10 against rev-vdW-DF2": {"on_each_member's_sign": {"agree": 1, "disagree": 0, "too_close_to_tell": 1}, "on_each_pair's_order": {"agree": 1, "disagree": 0}, "mean_difference": 0.0, "mean_absolute_difference_as_percent_of_the_mean_size": 0.0, "mean_absolute_difference_in_changes_between_members_as_percent_of_their_mean_size": 0.0}, "optB88-vdW against rev-vdW-DF2": {"on_each_member's_sign": {"agree": 1, "disagree": 0, "too_close_to_tell": 1}, "on_each_pair's_order": {"agree": 1, "disagree": 0}, "mean_difference": 37.5, "mean_absolute_difference_as_percent_of_the_mean_size": 37.5, "mean_absolute_difference_in_changes_between_members_as_percent_of_their_mean_size": 37.5}, "RPBE against rev-vdW-DF2": {"on_each_member's_sign": {"agree": 0, "disagree": 0, "too_close_to_tell": 2}, "on_each_pair's_order": {"agree": 0, "disagree": 0, "too_close_to_tell": 1}, "mean_difference": -100.0, "mean_absolute_difference_as_percent_of_the_mean_size": 100.0, "mean_absolute_difference_in_changes_between_members_as_percent_of_their_mean_size": 100.0}}}]}